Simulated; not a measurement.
{"material": "R-3 CaSnO₃(10-14) on P6₃/mmc LaSeF(10-12)", "family": "junctions of semiconductors and insulators", "design": {"substrate": "LaSeF", "film": "CaSnO3 R-3", "fit": 1}, "method": "One abrupt interface between two stoichiometric slabs in vacuum, at 0 K, with the film strained to the substrate. Indices are on the axes of each space group's standard setting. Each crystal was relaxed beforehand in r²SCAN+rVV10 in VASP. The learned potential PET-MAD ranked its faces and endings, and with D3 chose the arrangement, and but for magnetic metals and some other magnets set the film's thinning and inner displacements and each slab's far face, which DFT holds as they are. r²SCAN+rVV10 in our DFT code (PAW, 480 eV, dipole correction) relaxed up to 6 Å on each side of the interface, and the same atoms of each slab alone, for up to three pairs of endings. The values are those of the pair with the highest work of separation less the cost of its two cuts, which is the potential's less what the bare slabs gain in DFT. Band edges are those of the unstrained bulk crystals in HSE06, plus any spin–orbit shift from r²SCAN in VASP, lined up by the atoms' potentials in each slab's middle, and followed to the interface along any field there.", "check_against_measurements": {"summary": "The valence offsets were compared with published measurements on 103 pairs, whatever face was measured, and the conduction offsets on 40, many of them derived from measured gaps. They were 0.91 and 0.93 eV off (root mean square). Half of the valence offsets were within 0.38 eV, but 19 missed by over 1 eV, and the worst by 3.9 eV. Sorted afterwards, those with a face that is said to be made neutral by a partly filled plane, or with a warning of a field, did no better than predicting no change, and those with a gap of over 6 eV were about 1.2 eV off. The work and the dipole are unchecked. About a fifth of the library was added after this comparison: most of its magnets, ordered alloys and semimetals, every crystal of over 24 atoms, and those with Pr, Nd or a noble gas.", "properties": {"valence offset": {"bar": "missed, with a mean error in a change of 0.92 eV, against a bar of 0.35 and 1.76 for predicting no change", "least_change_taken_as_resolved": "0.95 eV"}, "conduction offset": {"bar": "missed, with a mean error in a change of 0.70 eV, against a bar of 0.35 and 1.42 for predicting no change", "least_change_taken_as_resolved": "0.95 eV"}}}, "known_limit": "Our DFT code often warns that a k-mesh, which is shifted off Γ, lacks the crystal's symmetry. For 107 bulk crystals with that warning, the HSE06 gaps were within 0.1 eV of VASP's. Its effect on the slabs is untested.", "warnings": ["Nothing tests how far the two crystals would react in time, or whether this interface could be grown. Other faces, endings or oxygen contents can give very different values."], "substrate": {"formula": "LaSeF", "space_group": "P6_3/mmc", "lattice_lengths_A": [4.205, 4.205, 8.193], "face": "(10-12)", "cells_in_the_ending": 1, "outer_planes_before_relaxing": "LaF, Se₂ at 0.5 Å, LaF at 0.9 Å, LaF at 2.7 Å", "on_the_relaxed_bare_face": "each element's outermost atom lies at a depth of 0.0 Å for F, 0.5 Å for Se and 0.5 Å for La", "hse06_gap_eV": 2.45, "r2scan_rvv10_gap_without_spin_orbit_coupling_eV": 2.08, "spin_orbit_coupling_included": true, "bare_ionisation_energy_eV": 5.15, "bare_electron_affinity_eV": 2.71}, "film": {"formula": "CaSnO3", "space_group": "R-3", "lattice_lengths_A": [5.504, 5.504, 15.254], "face": "(10-14)", "cells_in_the_ending": 1, "outer_planes_before_relaxing": "O, SnO₂ at 0.8 Å, Ca at 1.1 Å, CaSn at 1.5 Å", "on_the_relaxed_bare_face": "each element's outermost atom lies at a depth of 0.0 Å for O, 1.0 Å for Sn and 1.1 Å for Ca", "note": "The lattice lengths are the unstrained crystal's, and the bare levels the strained film's.", "hse06_gap_eV": 4.8, "r2scan_rvv10_gap_without_spin_orbit_coupling_eV": 3.74, "spin_orbit_coupling_included": true, "bare_ionisation_energy_eV": 7.83, "bare_electron_affinity_eV": 3.03}, "fit": "2 cells of CaSnO₃(10-14) on 2 of LaSeF(10-12), with [20-2-1] along [1-210], in 92.2 Å² and 224 atoms; the film is strained by +3.3% and −0.4% in the plane and −1.1% along its normal", "values": {"valence_offset_eV": -2.71, "conduction_offset_eV": -0.35, "work_of_separation_J_per_m2": 1.35, "shortest_distance_across_A": 2.2, "interface_dipole_eV": -0.03, "alignment": "staggered (type II), with the lower conduction edge in CaSnO₃ and the higher valence edge in LaSeF"}, "standard_errors": {}, "definitions": {"valence_offset_eV": "The film's valence edge less the substrate's.", "conduction_offset_eV": "The film's conduction edge less the substrate's.", "work_of_separation_J_per_m2": "The energy to part the interface into two relaxed slabs, with the film still strained.", "shortest_distance_across_A": "The shortest distance between an atom of the substrate and one of the film.", "interface_dipole_eV": "How far joining raises the film's levels against the substrate's, from where a common vacuum level puts them."}, "search": ["the learned potential PET-MAD, with D3's dispersion, relaxed 32 placings, and has a work of separation of 1.41 J/m² for this one", "LaSeF ends, before relaxing and in one cell of its face, in LaF, Se₂ at 0.5 Å, LaF at 0.9 Å, LaF at 2.7 Å", "CaSnO₃ ends, before relaxing and in one cell of its face, in O, SnO₂ at 0.8 Å, Ca at 1.1 Å, CaSn at 1.5 Å"], "other_endings": [], "bonding": "shortest distance across 2.20 Å (Sn–F, the film's atom first); contacts within 1.17 times their covalent radii and 0.7 Å of both atoms' shortest: Sn–F 1.1 per nm² at 2.20 Å, Ca–F 1.1 per nm² at 2.20 Å, O–La 5.4 per nm² at 2.37–2.77 Å, Ca–Se 3.3 per nm² at 3.04–3.17 Å", "structure": {"cell_A": [[8.411, 0.0, 0.0], [0.0, 10.963, 0.0], [0.0, 0.0, 51.84]], "symbols": "La F Se Se La F La F Se Se La F La F Se Se La F La F Se Se La F La F Se Se La F La F Se Se La F La F Se Se La F La F Se Se La F La F Se Se La F La F Se Se La F La F Se Se La F La F Se Se La F La F Se Se La F La F Se Se La F O O O Sn Ca Ca Sn O O O O O O Sn Ca Ca Sn O O O O O O Sn Ca Ca Sn O O O O O O Sn Ca Ca Sn O O O O O O Sn Ca Ca Sn O O O O O O Sn Ca Ca Sn O O O O O O Sn Ca Ca Sn O O O O O O Sn Ca Ca Sn O O O O O O Sn Ca Ca Sn O O O O O O Sn Ca Ca Sn O O O O O O Sn Ca Ca Sn O O O O O O Sn Ca Ca Sn O O O O O O Sn Ca Ca Sn O O O O O O Sn Ca Ca Sn O O O", "substrate_atoms": 84, "positions_from_the_learned_potential_A": [[4.21, 4.22, 7.02], [2.11, 10.0, 6.51], [4.2, 7.38, 7.2], [2.1, 2.07, 6.98], [0.0, 10.4, 7.46], [2.1, 5.15, 7.44], [2.1, 6.84, 9.29], [4.21, 1.19, 9.27], [2.1, 9.87, 9.81], [4.2, 4.35, 9.87], [2.11, 1.96, 10.24], [0.0, 7.52, 10.34], [4.21, 9.1, 12.09], [2.1, 3.62, 12.09], [4.21, 1.28, 12.55], [2.1, 6.76, 12.55], [0.0, 4.43, 13.0], [2.1, 9.91, 13.0], [2.1, 0.56, 14.82], [4.21, 6.04, 14.82], [2.1, 3.7, 15.27], [4.21, 9.18, 15.27], [2.1, 6.85, 15.72], [0.0, 1.37, 15.72], [4.21, 2.98, 17.54], [2.1, 8.46, 17.54], [4.21, 6.12, 17.99], [2.1, 0.64, 17.99], [0.0, 9.27, 18.45], [2.1, 3.79, 18.45], [2.12, 5.41, 20.33], [4.2, 10.81, 20.29], [2.1, 8.46, 20.74], [4.24, 3.06, 20.58], [2.07, 0.6, 21.2], [8.34, 6.11, 21.4], [4.17, 8.0, 23.23], [2.12, 2.35, 22.8], [8.34, 0.05, 23.15], [2.2, 5.41, 23.53], [0.09, 3.19, 23.65], [2.06, 8.94, 23.92], [0.0, 4.22, 7.02], [6.31, 10.0, 6.51], [8.41, 7.38, 7.2], [6.31, 2.07, 6.98], [4.21, 10.4, 7.46], [6.31, 5.15, 7.44], [6.31, 6.84, 9.29], [0.0, 1.19, 9.27], [6.31, 9.87, 9.81], [8.41, 4.35, 9.87], [6.31, 1.96, 10.24], [4.21, 7.52, 10.34], [8.41, 9.1, 12.09], [6.31, 3.62, 12.09], [8.41, 1.28, 12.55], [6.31, 6.76, 12.55], [4.21, 4.43, 13.0], [6.31, 9.91, 13.0], [6.31, 0.56, 14.82], [8.41, 6.04, 14.82], [6.31, 3.7, 15.27], [8.41, 9.18, 15.27], [6.31, 6.85, 15.72], [4.21, 1.37, 15.72], [8.41, 2.98, 17.54], [6.31, 8.46, 17.54], [8.41, 6.12, 17.99], [6.31, 0.64, 17.99], [4.21, 9.27, 18.45], [6.31, 3.79, 18.45], [6.29, 5.45, 20.25], [0.0, 10.89, 20.12], [6.29, 8.51, 20.76], [8.39, 3.09, 20.62], [6.33, 0.69, 21.2], [4.26, 6.18, 21.32], [0.02, 7.91, 23.11], [6.36, 2.42, 23.09], [4.34, 0.12, 23.54], [6.14, 5.43, 24.02], [4.18, 3.18, 23.55], [6.34, 8.52, 24.15], [3.42, 7.93, 45.33], [0.6, 6.74, 44.68], [4.49, 10.88, 44.57], [2.59, 0.88, 44.36], [6.59, 0.81, 44.26], [0.29, 8.88, 43.94], [4.11, 9.04, 43.8], [2.2, 10.0, 43.51], [6.16, 8.41, 43.63], [3.12, 7.45, 42.71], [7.47, 10.63, 42.52], [4.54, 9.66, 41.82], [8.41, 8.08, 41.77], [6.48, 9.02, 41.59], [2.1, 9.02, 41.31], [4.01, 0.79, 41.04], [8.02, 6.26, 40.86], [6.1, 7.21, 40.68], [1.55, 0.14, 40.58], [7.0, 10.13, 39.92], [2.92, 7.89, 39.56], [8.36, 6.92, 38.88], [3.83, 10.81, 38.83], [1.91, 0.78, 38.62], [5.93, 0.77, 38.42], [7.83, 9.02, 38.11], [3.45, 9.01, 37.91], [1.52, 9.94, 37.71], [5.4, 8.35, 37.65], [2.43, 7.39, 36.97], [6.76, 10.63, 36.61], [3.79, 9.66, 35.93], [7.68, 8.07, 35.88], [5.75, 9.01, 35.68], [1.37, 8.99, 35.48], [3.27, 0.79, 35.16], [7.29, 6.26, 34.97], [5.36, 7.2, 34.76], [0.84, 0.13, 34.71], [6.28, 10.13, 34.03], [2.2, 7.89, 33.67], [7.64, 6.92, 32.99], [3.12, 10.81, 32.94], [1.19, 0.78, 32.73], [5.21, 0.77, 32.54], [7.11, 9.02, 32.22], [2.73, 9.01, 32.03], [0.8, 9.94, 31.82], [4.68, 8.35, 31.77], [1.72, 7.39, 31.09], [6.04, 10.63, 30.73], [3.08, 9.65, 30.04], [6.95, 8.08, 29.98], [5.04, 9.02, 29.78], [0.65, 9.01, 29.6], [2.6, 0.78, 29.34], [6.53, 6.27, 29.11], [4.63, 7.23, 28.86], [0.12, 0.16, 28.85], [5.58, 10.11, 28.07], [1.48, 7.82, 27.84], [6.85, 6.86, 27.14], [2.46, 10.74, 27.04], [0.56, 0.77, 26.88], [4.44, 0.74, 26.54], [6.59, 8.94, 26.31], [1.95, 8.91, 26.16], [0.15, 9.93, 26.15], [3.81, 8.21, 25.69], [0.6, 7.45, 25.35], [3.42, 2.45, 45.33], [0.6, 1.26, 44.68], [4.49, 5.39, 44.57], [2.59, 6.36, 44.36], [6.59, 6.29, 44.26], [0.29, 3.4, 43.94], [4.11, 3.56, 43.8], [2.2, 4.52, 43.51], [6.16, 2.93, 43.63], [3.12, 1.97, 42.71], [7.47, 5.15, 42.52], [4.54, 4.18, 41.82], [8.41, 2.6, 41.77], [6.48, 3.54, 41.59], [2.1, 3.54, 41.31], [4.01, 6.27, 41.04], [8.02, 0.78, 40.86], [6.1, 1.72, 40.68], [1.55, 5.62, 40.58], [7.0, 4.65, 39.92], [2.92, 2.4, 39.56], [8.36, 1.43, 38.88], [3.83, 5.33, 38.83], [1.91, 6.27, 38.62], [5.93, 6.25, 38.42], [7.83, 3.53, 38.11], [3.45, 3.52, 37.91], [1.52, 4.46, 37.71], [5.4, 2.87, 37.65], [2.43, 1.91, 36.97], [6.76, 5.14, 36.61], [3.79, 4.18, 35.93], [7.68, 2.59, 35.88], [5.75, 3.53, 35.68], [1.37, 3.51, 35.48], [3.27, 6.28, 35.16], [7.29, 0.78, 34.97], [5.36, 1.72, 34.76], [0.84, 5.61, 34.71], [6.28, 4.65, 34.03], [2.2, 2.4, 33.67], [7.64, 1.43, 32.99], [3.12, 5.33, 32.94], [1.19, 6.27, 32.73], [5.21, 6.25, 32.54], [7.11, 3.53, 32.22], [2.73, 3.52, 32.03], [0.8, 4.46, 31.82], [4.68, 2.87, 31.77], [1.72, 1.91, 31.09], [6.04, 5.14, 30.73], [3.07, 4.17, 30.04], [6.93, 2.59, 29.94], [5.02, 3.51, 29.8], [0.62, 3.5, 29.67], [2.57, 6.29, 29.33], [6.56, 0.77, 29.04], [4.66, 1.72, 28.79], [0.06, 5.57, 28.85], [5.48, 4.67, 28.17], [1.56, 2.34, 27.96], [6.97, 1.43, 27.0], [2.41, 5.37, 27.14], [0.42, 6.22, 26.91], [4.48, 6.27, 26.62], [6.42, 3.57, 26.54], [2.1, 3.53, 26.44], [0.15, 4.35, 26.1], [4.02, 3.03, 25.92], [1.22, 2.02, 25.36]], "relaxed_positions_A": [[4.21, 4.22, 7.02], [2.11, 10.0, 6.51], [4.2, 7.38, 7.2], [2.1, 2.07, 6.98], [0.0, 10.4, 7.46], [2.1, 5.15, 7.44], [2.1, 6.84, 9.29], [4.21, 1.19, 9.27], [2.1, 9.87, 9.81], [4.2, 4.35, 9.87], [2.11, 1.96, 10.24], [0.0, 7.52, 10.34], [4.21, 9.1, 12.09], [2.1, 3.62, 12.09], [4.21, 1.28, 12.55], [2.1, 6.76, 12.55], [0.0, 4.43, 13.0], [2.1, 9.91, 13.0], [2.1, 0.56, 14.82], [4.21, 6.04, 14.82], [2.1, 3.7, 15.27], [4.21, 9.18, 15.27], [2.1, 6.85, 15.72], [0.0, 1.37, 15.72], [4.21, 2.98, 17.54], [2.1, 8.46, 17.54], [4.21, 6.12, 17.99], [2.1, 0.64, 17.99], [0.0, 9.27, 18.45], [2.1, 3.79, 18.45], [2.12, 5.41, 20.3], [4.19, 10.8, 20.31], [2.11, 8.46, 20.76], [4.24, 3.05, 20.59], [2.07, 0.62, 21.18], [8.35, 6.1, 21.4], [4.17, 8.0, 23.21], [2.11, 2.35, 22.81], [8.33, 0.05, 23.2], [2.19, 5.42, 23.6], [0.07, 3.18, 23.64], [2.06, 8.93, 23.95], [0.0, 4.22, 7.02], [6.31, 10.0, 6.51], [8.41, 7.38, 7.2], [6.31, 2.07, 6.98], [4.21, 10.4, 7.46], [6.31, 5.15, 7.44], [6.31, 6.84, 9.29], [0.0, 1.19, 9.27], [6.31, 9.87, 9.81], [8.41, 4.35, 9.87], [6.31, 1.96, 10.24], [4.21, 7.52, 10.34], [8.41, 9.1, 12.09], [6.31, 3.62, 12.09], [8.41, 1.28, 12.55], [6.31, 6.76, 12.55], [4.21, 4.43, 13.0], [6.31, 9.91, 13.0], [6.31, 0.56, 14.82], [8.41, 6.04, 14.82], [6.31, 3.7, 15.27], [8.41, 9.18, 15.27], [6.31, 6.85, 15.72], [4.21, 1.37, 15.72], [8.41, 2.98, 17.54], [6.31, 8.46, 17.54], [8.41, 6.12, 17.99], [6.31, 0.64, 17.99], [4.21, 9.27, 18.45], [6.31, 3.79, 18.45], [6.29, 5.44, 20.24], [0.0, 10.87, 20.15], [6.29, 8.5, 20.78], [8.39, 3.08, 20.63], [6.32, 0.68, 21.19], [4.26, 6.15, 21.34], [0.02, 7.9, 23.1], [6.35, 2.43, 23.05], [4.33, 0.12, 23.56], [6.14, 5.42, 24.07], [4.18, 3.19, 23.55], [6.34, 8.5, 24.14], [3.42, 7.94, 45.33], [0.61, 6.75, 44.68], [4.49, 10.88, 44.57], [2.59, 0.89, 44.37], [6.59, 0.82, 44.27], [0.29, 8.88, 43.95], [4.11, 9.05, 43.81], [2.2, 10.01, 43.51], [6.16, 8.41, 43.64], [3.12, 7.46, 42.72], [7.47, 10.64, 42.53], [4.54, 9.67, 41.82], [8.41, 8.09, 41.78], [6.48, 9.03, 41.59], [2.1, 9.03, 41.32], [4.01, 0.8, 41.05], [8.02, 6.27, 40.87], [6.1, 7.21, 40.68], [1.55, 0.15, 40.59], [7.0, 10.14, 39.92], [2.92, 7.89, 39.56], [8.36, 6.92, 38.88], [3.83, 10.82, 38.83], [1.91, 0.79, 38.62], [5.93, 0.78, 38.43], [7.83, 9.02, 38.11], [3.45, 9.01, 37.92], [1.52, 9.95, 37.71], [5.4, 8.36, 37.66], [2.43, 7.39, 36.98], [6.76, 10.63, 36.62], [3.8, 9.66, 35.94], [7.68, 8.08, 35.89], [5.75, 9.01, 35.68], [1.37, 9.0, 35.49], [3.27, 0.8, 35.17], [7.29, 6.27, 34.97], [5.36, 7.21, 34.77], [0.84, 0.14, 34.72], [6.28, 10.14, 34.04], [2.2, 7.89, 33.67], [7.64, 6.92, 32.99], [3.12, 10.82, 32.94], [1.19, 0.79, 32.74], [5.21, 0.78, 32.54], [7.11, 9.02, 32.23], [2.73, 9.01, 32.03], [0.8, 9.95, 31.83], [4.68, 8.36, 31.77], [1.72, 7.39, 31.09], [6.04, 10.63, 30.73], [3.09, 9.66, 30.06], [6.96, 8.09, 30.01], [5.04, 9.03, 29.78], [0.65, 9.02, 29.58], [2.6, 0.78, 29.32], [6.53, 6.29, 29.12], [4.63, 7.23, 28.89], [0.13, 0.19, 28.87], [5.6, 10.12, 28.08], [1.5, 7.83, 27.84], [6.85, 6.88, 27.17], [2.47, 10.74, 27.06], [0.57, 0.78, 26.89], [4.43, 0.74, 26.53], [6.58, 8.95, 26.29], [1.95, 8.92, 26.15], [0.15, 9.93, 26.19], [3.82, 8.23, 25.72], [0.57, 7.48, 25.38], [3.42, 2.46, 45.33], [0.61, 1.27, 44.68], [4.49, 5.4, 44.57], [2.59, 6.37, 44.37], [6.59, 6.3, 44.27], [0.29, 3.4, 43.95], [4.11, 3.57, 43.81], [2.2, 4.52, 43.51], [6.16, 2.93, 43.64], [3.12, 1.98, 42.72], [7.47, 5.16, 42.53], [4.54, 4.19, 41.82], [8.41, 2.61, 41.78], [6.48, 3.55, 41.59], [2.1, 3.55, 41.32], [4.01, 6.28, 41.05], [8.02, 0.79, 40.87], [6.1, 1.73, 40.68], [1.55, 5.63, 40.59], [7.0, 4.65, 39.92], [2.92, 2.41, 39.56], [8.36, 1.44, 38.88], [3.83, 5.34, 38.83], [1.91, 6.27, 38.62], [5.93, 6.26, 38.43], [7.83, 3.54, 38.11], [3.45, 3.53, 37.92], [1.52, 4.47, 37.71], [5.4, 2.88, 37.66], [2.43, 1.91, 36.98], [6.76, 5.15, 36.62], [3.8, 4.18, 35.94], [7.68, 2.6, 35.89], [5.75, 3.53, 35.68], [1.37, 3.52, 35.49], [3.27, 6.28, 35.17], [7.29, 0.79, 34.97], [5.36, 1.73, 34.77], [0.84, 5.62, 34.72], [6.28, 4.65, 34.04], [2.2, 2.41, 33.67], [7.64, 1.44, 32.99], [3.12, 5.34, 32.94], [1.19, 6.27, 32.74], [5.21, 6.26, 32.54], [7.11, 3.54, 32.23], [2.73, 3.53, 32.03], [0.8, 4.47, 31.83], [4.68, 2.88, 31.77], [1.72, 1.91, 31.09], [6.04, 5.15, 30.73], [3.08, 4.18, 30.07], [6.93, 2.59, 29.97], [5.02, 3.52, 29.8], [0.63, 3.51, 29.65], [2.57, 6.3, 29.32], [6.58, 0.78, 29.04], [4.67, 1.73, 28.81], [0.07, 5.59, 28.88], [5.48, 4.68, 28.18], [1.57, 2.36, 27.96], [6.98, 1.45, 27.04], [2.41, 5.37, 27.16], [0.42, 6.23, 26.92], [4.47, 6.29, 26.62], [6.41, 3.58, 26.55], [2.09, 3.54, 26.42], [0.14, 4.35, 26.15], [4.02, 3.02, 25.93], [1.21, 2.02, 25.37]], "largest_force_eV_per_A": 0.027}, "run_times": ["structure search with the learned potential PET-MAD and D3 (224 atoms): 758 s on 16 vCPUs (AMD EPYC).", "r²SCAN+rVV10 potentials and edges of a bulk crystal in our DFT code, 2 runs (6 to 10 atoms): 6 s each on 16 vCPUs (AMD EPYC).", "HSE06 band edges of a bulk crystal in our DFT code, 2 runs (6 to 10 atoms): 10 to 25 s each on 16 vCPUs (AMD EPYC, Intel Xeon).", "r²SCAN+rVV10 relaxation of a slab in our DFT code, 3 runs (84 to 224 atoms): 149 to 1,948 s each on 16 vCPUs (Intel Xeon).", "r²SCAN+rVV10 single point of a slab in our DFT code, 3 runs (84 to 224 atoms): 109 to 654 s each on 16 vCPUs (Intel Xeon)."]}